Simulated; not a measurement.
{"property": "ideal strength in uniaxial strain", "host": "RuSi", "host_structure": "B2", "load": "uniaxial strain normal to (1 0 0)", "series": ["Ideal strengths of B2 RuSi", "The ideal strength of B2 crystals in uniaxial strain normal to (1 0 0)"], "definition": "The crystal is stretched along z, the normal to (1 0 0), with that plane's lattice held, as in a film on a rigid substrate. Its atoms relax, and its planes may slide. The x axis is along [0 1 0]. The ideal strength is the first peak of the true stress against the engineering strain, along a path that keeps the cell's periodicity and the symmetry that the load leaves. It is an upper bound for a crystal with no defects, and real ones usually fail far below it.", "method": "r²SCAN, PBEsol and RPBE each relaxed the crystal and followed its own path, in VASP 6.6.1 (a patched build), in a cell of 2 atoms with 6,750 k-points and Methfessel–Paxton smearing of 0.2 eV. All values are from plane waves to 600 eV and the PAW datasets Ru_sv_GW and Si. Stresses were corrected for the basis's Pulay stress. An optimiser of ours relaxed whatever the load's symmetry leaves free, until what was left should change the stress by about 1% or 0.02 GPa, though a point, even the peak, can be some 6% high where the crystal is about to give way. A fall of under 2% or 0.12 GPa isn't counted as a peak. The peak is the highest calculated point, so its strain can be off by half a step, and its stress can be about 2% low. The runs had no spin. r²SCAN's path was tested near its highest stress, and further back if it was unstable there. The test took the phonons by finite displacements (Phonopy), at the 16 wavevectors of a supercell of 32 atoms with 216 k-points, and long waves in every direction from the elastic constants under that stress. It misses instabilities at other wavevectors, and any that has healed by that strain. Wavevectors are in the conventional cell's reciprocal vectors. A long wave's stiffness isn't given where a phonon at Γ is imaginary. There is no spin–orbit coupling, zero-point motion or temperature.", "known_errors": "Values of this sort haven't been checked against measurements. In a sample of cases, a finer k-mesh with less smearing moved most peaks by under 1%, but several metals' by up to 7%. Where a curve pauses, the mesh can also decide whether that pause counts as the first peak, and so change the value severalfold. Single points in a second code, our DFT code, on the same structures gave most peak stresses within 2%, and all over 1 GPa within 6%. A metal's first slope is less certain than its peak. ", "doubts": ["Some of these results are doubtful; see the notes after them."], "peak_stress_GPa": {"r2SCAN": 48.6, "PBEsol": 48.8, "RPBE": 42.4}, "agreement": "The methods span 6.4 GPa, or 14% of their mean size.", "strain_at_the_peak_percent": {"r2SCAN": 42.0, "PBEsol": 42.0, "RPBE": 39.0}, "how_the_path_ends": {"r2SCAN, PBEsol and RPBE": "The stress passes through a smooth peak."}, "earlier_instability": "In r²SCAN the path becomes unstable at about 9.2% strain and 34.5 GPa, which is 71% of its highest stress, by a soft phonon at q = (0, 0.5, 0.5). Beyond that the crystal would leave this path. It may fail there, or turn into a less symmetric form that carries more, which wasn't followed.", "peak_stress_over_modulus_under_this_load_r2SCAN": 0.09, "unstrained_crystal": {"space_group": "Pm-3m (221)", "conventional_cell_to_which_the_indices_refer": {"r2SCAN": {"a_ang": 2.913}, "PBEsol": {"a_ang": 2.911}, "RPBE": {"a_ang": 2.948}}, "modulus_under_this_load_from_the_elastic_constants_r2SCAN_GPa": 543, "the_same_from_a_parabola_through_the_path's_first_three_points_r2SCAN_GPa": 539, "structure_r2SCAN": {"cell_ang": [[0.0, 0.0, 2.913], [2.913, 0.0, 0.0], [0.0, 2.913, 0.0]], "atoms_ang": ["Ru 0.000 0.000 0.000", "Si 1.457 1.457 1.457"]}}, "path_r2SCAN": {"columns": ["strain_percent", "stress_GPa", "energy_meV_per_atom", "volume_change_percent", "the_Ru–Ru_bond_that_stretches_most_ang"], "rows": ["0.0 | 0.0 | 0.0 | 0.0 | 2.913", "1.2 | 6.2 | 2.9 | 1.2 | 2.948", "3.0 | 14.5 | 17.3 | 3.0 | 3.001", "6.0 | 26.1 | 64.7 | 6.0 | 3.088", "9.0 | 34.3 | 135.1 | 9.0 | 3.175", "12.0 | 39.2 | 220.5 | 12.0 | 3.263", "15.0 | 41.4 | 313.9 | 15.0 | 3.35", "18.0 | 42.6 | 411.1 | 18.0 | 3.438", "21.0 | 43.7 | 510.9 | 21.0 | 3.525", "24.0 | 44.7 | 613.2 | 24.0 | 3.612", "27.0 | 45.7 | 717.8 | 27.0 | 3.7", "30.0 | 46.6 | 824.5 | 30.0 | 3.787", "33.0 | 47.4 | 933.2 | 33.0 | 3.875", "36.0 | 48.1 | 1043.7 | 36.0 | 3.962", "39.0 | 48.5 | 1155.5 | 39.0 | 4.049", "42.0 | 48.6 | 1267.8 | 42.0 | 4.137", "45.0 | 48.3 | 1380.0 | 45.0 | 4.224", "48.0 | 47.7 | 1491.2 | 48.0 | 4.311", "51.0 | 47.0 | 1600.9 | 51.0 | 4.399"]}, "tests_of_stability_r2SCAN": {"columns": ["strain_percent", "lowest_phonon", "stiffness_of_the_softest_long_wave_GPa"], "rows": ["6.0 | 2.59 THz at q = (0, 0.5, 0.5) | 42.3", "9.0 | 0.63 THz at q = (0, 0.5, 0.5) | 22.8", "12.0 | 2.65i THz at q = (0, 0.5, 0.5) | 0.8", "21.0 | 5.42i THz at q = (0, 0.5, 0.5) | –", "33.0 | 6.26i THz at q = (0, 0.5, 0.5) | –"]}, "path_PBEsol_strain_percent_and_stress_GPa": "0.0 -0.03; 1.2 6.07; 3.0 14.3; 6.0 25.7; 9.0 33.8; 12.0 37.9; 15.0 39.9; 18.0 41.6; 21.0 43.1; 24.0 44.4; 27.0 45.6; 30.0 46.7; 33.0 47.6; 36.0 48.3; 39.0 48.8; 42.0 48.8; 45.0 48.6; 48.0 48.0; 51.0 47.3", "path_RPBE_strain_percent_and_stress_GPa": "0.0 0.01; 1.2 5.5; 3.0 12.9; 6.0 23.1; 9.0 30.2; 12.0 33.8; 15.0 35.6; 18.0 37.0; 21.0 38.2; 24.0 39.2; 27.0 40.1; 30.0 40.9; 33.0 41.7; 36.0 42.2; 39.0 42.4; 42.0 42.4; 45.0 42.1; 48.0 41.6", "at_the_highest_stress_r2SCAN": {"space_group": "P4/mmm (123)", "stresses_xx_yy_zz_yz_xz_xy_GPa_tension_positive": [29.9, 29.9, 48.6, 0.0, 0.0, 0.0], "bonds_in_the_cell_with_their_lengths_unstrained_and_here_ang": ["1 Ru–Ru: 2.91 to 4.14", "1 Si–Si: 2.91 to 4.14", "8 Ru–Si: 2.52 to 2.92", "2 Ru–Ru: 2.91 to 2.91", "2 Si–Si: 2.91 to 2.91"], "structure": {"cell_ang": [[0.0, 0.0, 4.137], [2.913, 0.0, 0.0], [0.0, 2.913, 0.0]], "atoms_ang": ["Ru 0.000 0.000 0.000", "Si 1.457 1.457 2.068"]}}, "notes_on_the_results": {"doubts": ["At the highest stress, r²SCAN has a state with moments of up to 0.7 μB that is 8.5 meV an atom lower. On the same structure its stress is about 45.3 GPa, against 48.6 without spin."]}, "run_times": ["r²SCAN relaxation of the crystal, in VASP (2 atoms): 210 s on 16 vCPUs (AMD EPYC).", "r²SCAN relaxations along the path, in VASP (2 atoms): 1,130 s on 16 vCPUs (AMD EPYC).", "r²SCAN single point at the peak, and a trial of moments, in VASP (2 atoms): 125 s on 16 vCPUs (AMD EPYC).", "r²SCAN phonons and stiffness of the unstrained crystal, in VASP (32 atoms): 1,200 s on 32 vCPUs (AMD EPYC).", "r²SCAN phonons and stiffness of the strained crystal, in VASP, 5 runs (32 atoms): 1,746 to 4,118 s each on 32 vCPUs (AMD EPYC, Intel Xeon).", "PBEsol relaxation of the crystal, in VASP (2 atoms): 18 s on 16 vCPUs (AMD EPYC).", "PBEsol relaxations along the path, in VASP (2 atoms): 314 s on 16 vCPUs (AMD EPYC).", "RPBE relaxation of the crystal, in VASP (2 atoms): 32 s on 16 vCPUs (AMD EPYC).", "RPBE relaxations along the path, in VASP (2 atoms): 248 s on 16 vCPUs (AMD EPYC)."]}